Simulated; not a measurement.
{"series": "Single impacts of Ar at 50 eV on a monolayer of MoS₂, aimed at point 2 of an evenly scattered sequence", "what_changes": "the angle from the normal", "about": "These values are gathered from the members' own records, and the series may have further members that aren't given here. A pair of members is compared in the methods that have both. The methods disagree on it if two put it in opposite orders, each by more than any stated margin, and it's otherwise too close to tell if one is within that margin. Signs are counted likewise. A percentage is null where the mean size is within the margin. Agreement between methods doesn't show that they're right.", "quantities": [{"quantity": "the share of its energy that the projectile takes away, in %", "methods_and_checks": ["Each value is from one trajectory of a neutral atom into a slab at rest, by Born–Oppenheimer dynamics in VASP in the functional that is named. It hasn't been checked against measurements. The periodic cells are small, which can change what leaves and the damage. Such cells were tested against much larger ones with Ar, on a learned potential. Where either cell lost an atom off its top, both lost as many in about 70%. The counts of broken bonds differed by 28% of their mean. Bonds are judged by distance."], "members": [{"member": "0°", "note": "In r²SCAN: The Ar is reflected, and keeps 2.14 eV (4.3% of its energy). Knocked off the top: S₂. Once relaxed, atoms of the slab that have moved by over 1 Å: 3 S (the deepest began level with the host's top), of which 3 took a like atom's place. The furthest move is 3.24 Å. Bonds between its remaining atoms that are broken: 6 Mo–S. New ones: 6 Mo–S (2.37 to 2.51 Å). Its own record lists a doubt.", "r²SCAN": 4.3}, {"member": "30°", "note": "In r²SCAN: The Ar is reflected, and keeps 3.41 eV (6.8% of its energy). Knocked out through the back: S and S₂. Once relaxed, atoms of the slab that have moved by over 1 Å: none. The furthest move is 0.23 Å. Bonds between its remaining atoms that are broken: none. New ones: 3 Mo–Mo (2.82 to 2.87 Å). Its own record lists a doubt.", "r²SCAN": 6.8}, {"member": "55°", "note": "In r²SCAN: The Ar is reflected, and keeps 30.65 eV (61.3% of its energy). Nothing else leaves within 701 fs. No bond is left broken or new. Its own record lists a doubt.", "r²SCAN": 61.3}, {"member": "75°", "note": "In r²SCAN: The Ar is reflected, and keeps 46.73 eV (93.5% of its energy). Nothing else leaves within 188 fs. No bond is left broken or new. Its own record lists a doubt.", "r²SCAN": 93.5}]}, {"quantity": "the projectile's greatest depth beneath the host's highest atom, in Å", "methods_and_checks": ["Each value is from one trajectory of a neutral atom into a slab at rest, by Born–Oppenheimer dynamics in VASP in the functional that is named. It hasn't been checked against measurements."], "members": [{"member": "0°", "note": "Its own record lists a doubt.", "r²SCAN": 0.6}, {"member": "30°", "note": "Its own record lists a doubt.", "r²SCAN": -0.66}, {"member": "55°", "note": "Its own record lists a doubt.", "r²SCAN": -1.11}, {"member": "75°", "note": "Its own record lists a doubt.", "r²SCAN": -1.84}]}, {"quantity": "the greatest kinetic energy of any of the slab's atoms, in eV", "methods_and_checks": ["Each value is from one trajectory of a neutral atom into a slab at rest, by Born–Oppenheimer dynamics in VASP in the functional that is named. It hasn't been checked against measurements."], "members": [{"member": "0°", "note": "Its own record lists a doubt.", "r²SCAN": 10.93}, {"member": "30°", "note": "Its own record lists a doubt.", "r²SCAN": 25.97}, {"member": "55°", "note": "Its own record lists a doubt.", "r²SCAN": 7.12}, {"member": "75°", "note": "Its own record lists a doubt.", "r²SCAN": 1.33}]}, {"quantity": "the potential energy at the step with the greatest force on the projectile, in eV", "methods_and_checks": ["Single points in VASP on structures from one r²SCAN trajectory for each member, counted from the slab at rest and the projectile far away. All the methods share those structures, and what an impact leaves is partly chance, so their agreement doesn't make a jump between members a trend. No such energy has been checked against a measurement."], "members": [{"member": "0°", "note": "Its own record lists a doubt.", "r²SCAN": 17.64, "r²SCAN+rVV10": 17.46, "PBEsol": 16.61, "RPBE": 18.1}, {"member": "30°", "note": "Its own record lists a doubt.", "r²SCAN": 22.23, "r²SCAN+rVV10": 22.06, "PBEsol": 21.34, "RPBE": 22.74}, {"member": "55°", "note": "Its own record lists a doubt.", "r²SCAN": 11.15, "r²SCAN+rVV10": 10.99, "PBEsol": 10.49, "RPBE": 11.49}, {"member": "75°", "note": "Its own record lists a doubt.", "r²SCAN": 4.07, "r²SCAN+rVV10": 3.94, "PBEsol": 3.66, "RPBE": 4.32}], "agreement": {"margin": 0.2, "all methods": {"on_each_member's_sign": {"agree": 4, "disagree": 0}, "on_each_pair's_order": {"agree": 6, "disagree": 0}}, "r²SCAN+rVV10 against r²SCAN": {"on_each_member's_sign": {"agree": 4, "disagree": 0}, "on_each_pair's_order": {"agree": 6, "disagree": 0}, "mean_difference": -0.16, "mean_absolute_difference_as_percent_of_the_mean_size": 1.2, "mean_absolute_difference_in_changes_between_members_as_percent_of_their_mean_size": 0.3}, "PBEsol against r²SCAN": {"on_each_member's_sign": {"agree": 4, "disagree": 0}, "on_each_pair's_order": {"agree": 6, "disagree": 0}, "mean_difference": -0.748, "mean_absolute_difference_as_percent_of_the_mean_size": 5.4, "mean_absolute_difference_in_changes_between_members_as_percent_of_their_mean_size": 3.4}, "RPBE against r²SCAN": {"on_each_member's_sign": {"agree": 4, "disagree": 0}, "on_each_pair's_order": {"agree": 6, "disagree": 0}, "mean_difference": 0.39, "mean_absolute_difference_as_percent_of_the_mean_size": 2.8, "mean_absolute_difference_in_changes_between_members_as_percent_of_their_mean_size": 1.5}}}, {"quantity": "the lasting energy of the relaxed slab and of all that left it, in eV", "methods_and_checks": ["Single points in VASP on structures from one r²SCAN trajectory for each member, counted from the slab at rest and the projectile far away. All the methods share those structures, and what an impact leaves is partly chance, so their agreement doesn't make a jump between members a trend. No such energy has been checked against a measurement. The periodic cells are small, which can change what leaves and the damage. Such cells were tested against much larger ones with Ar, on a learned potential. Where either cell lost an atom off its top, both lost as many in about 70%. The counts of broken bonds differed by 28% of their mean. Bonds are judged by distance."], "members": [{"member": "0°", "note": "One k-point couples the damage to its periodic images, so each method's value includes +0.01 eV, by which a shifted 2×2 mesh changes r²SCAN's on the same structures. Its own record lists a doubt.", "r²SCAN": 6.72, "r²SCAN+rVV10": 7.16, "PBEsol": 7.41, "RPBE": 5.45}, {"member": "30°", "note": "One k-point couples the damage to its periodic images, so each method's value includes +0.02 eV, by which a shifted 2×2 mesh changes r²SCAN's on the same structures. Its own record lists a doubt.", "r²SCAN": 12.57, "r²SCAN+rVV10": 13.23, "PBEsol": 13.9, "RPBE": 10.64}, {"member": "55°", "note": "No bond is left broken or new. Its own record lists a doubt."}, {"member": "75°", "note": "No bond is left broken or new. Its own record lists a doubt."}], "agreement": {"margin": 0.3, "all methods": {"on_each_member's_sign": {"agree": 2, "disagree": 0}, "on_each_pair's_order": {"agree": 1, "disagree": 0}}, "r²SCAN+rVV10 against r²SCAN": {"on_each_member's_sign": {"agree": 2, "disagree": 0}, "on_each_pair's_order": {"agree": 1, "disagree": 0}, "mean_difference": 0.55, "mean_absolute_difference_as_percent_of_the_mean_size": 5.7, "mean_absolute_difference_in_changes_between_members_as_percent_of_their_mean_size": 3.8}, "PBEsol against r²SCAN": {"on_each_member's_sign": {"agree": 2, "disagree": 0}, "on_each_pair's_order": {"agree": 1, "disagree": 0}, "mean_difference": 1.01, "mean_absolute_difference_as_percent_of_the_mean_size": 10.5, "mean_absolute_difference_in_changes_between_members_as_percent_of_their_mean_size": 10.9}, "RPBE against r²SCAN": {"on_each_member's_sign": {"agree": 2, "disagree": 0}, "on_each_pair's_order": {"agree": 1, "disagree": 0}, "mean_difference": -1.6, "mean_absolute_difference_as_percent_of_the_mean_size": 16.6, "mean_absolute_difference_in_changes_between_members_as_percent_of_their_mean_size": 11.3}}}]}